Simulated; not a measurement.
{"formula": "Gd5As2O10Cl", "space_group": "C2/m", "property": "refractive index and optical absorption", "method": {"name": "r²SCAN by independent particles, moved to HSE06's gap, without excitons, local fields, phonons or spin–orbit coupling", "program": "dft", "known_error": "We have no test on magnets, and in our tests on 54 other crystals with direct gaps over 1.2 eV, it missed the refractive index measured below the gap by 3% on average."}, "notes": ["In a magnet one shift for all transitions is crude, and those within an ion's own shell, which colour many such crystals, are missing. r²SCAN misplaces the f levels of Gd, so the transitions from or to them are unreliable.", "The remaining notes are on the crystal's structure and ground state.", "The gap in r²SCAN is typically 20 to 30% too narrow, by our tests.", "r²SCAN can choose the wrong magnetic order, or give one to a crystal that really has none."], "structure": {"cell": {"a": 12.155, "b": 5.581, "c": 8.83, "beta": 115.82}, "sites": [["Gd", "2a", 0, 0, 0], ["Gd", "4i", 0.2551, 0, 0.8749], ["Gd", "4i", 0.4991, 0, 0.2916], ["As", "4i", 0.2147, 0, 0.3935], ["O", "4i", 0.3624, 0, 0.4032], ["O", "8j", 0.1202, 0.2532, 0.9135], ["O", "8j", 0.1413, 0.2363, 0.2443], ["Cl", "2c", 0, 0, 0.5]], "relaxed_in": "r²SCAN", "starting_structure": "a guess, made by putting other elements into another crystal's structure, and relaxing or resizing it with learned potentials"}, "values": {"refractive_index_at_long_wavelengths": 2.03, "electronic_permittivity": 4.12, "refractive_index_at_589_nm": 2.07, "refractive_index_at_589_nm_by_polarisation": {"at 5° from c": 2.03, "along b": 2.09, "nearly perpendicular to the bc plane": 2.1}, "birefringence_at_long_wavelengths": 0.071, "birefringence_at_589_nm": 0.077, "abbe_number": 33, "onset_of_direct_absorption_at_1_per_μm_eV": 4.52, "onset_above_band_gap_eV": 0.04, "onset_of_direct_absorption_at_10_per_μm_eV": 4.69, "direct_absorption_at_589_nm_per_μm": 0, "efficiency_of_an_ideal_solar_cell_0.5_μm_thick_by_direct_absorption_percent": 0.0}, "ground_state": {"method": "r²SCAN", "program": "dft", "energy_above_hull_meV_per_atom": 0, "magnetic_order": "antiferromagnetic"}, "notes_on_the_results": {"notes": ["Every transition is moved up by 0.81 eV, which makes the least direct gap 4.48 eV, as in HSE06. That is also its band gap.", "The transition across r²SCAN's least direct gap is weak: its Kane energy 2|p|²/m is 0.44 eV, as a mean over polarisations. The first transition at that point whose mean Kane energy is 1 eV or more lies 0.22 eV higher.", "Some polarisation reaches 1 per μm at 4.48 eV, and at 4.65 eV all of them do, a spread of 0.17 eV. The first polarisation lies at 4° from c and the last at 6° from a, 74° apart.", "Up to 11 eV, the mean ε₂, smoothed by 0.1 eV, has peaks of 1.5 at 5.2 eV and 5.7 at 9.3 eV.", "The onsets share the error of HSE06's gap. In our tests on crystals other than halides to which it gave 4 to 6 eV, HSE06 missed 14 measured band gaps by 0.4 eV on average, nearly always too narrow, and 28 edges of absorption by as much, either way."]}, "run_times": {"this_property": ["HSE06 single point with band energies (36 atoms, 15 k-points, bands at 6 k-points, spin-polarised): 82 s on 32 vCPUs (Intel Xeon).", "r²SCAN single point with independent-particle optics (36 atoms, 98 k-points, 420 bands, k·p interpolation between the k-points, spin-polarised): 7.9 min on 16 vCPUs (Intel Xeon).", "r²SCAN single point with independent-particle optics (36 atoms, 98 k-points, 1 k-point for the optics, 184 empty bands, spin-polarised): 6.4 min on 16 vCPUs (Intel Xeon).", "Together these used 4.5 vCPU-hours."]}}